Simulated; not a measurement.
{"formula": "TiPd5Au2", "space_group": "I4/mmm", "property": "orbital make-up of the electronic states", "method": {"name": "r²SCAN, with Löwdin's projections of the states", "program": "our DFT code", "known_error": "In our tests on 61 crystals, our DFT code and VASP agreed within 0.05 eV on a centre and 1 point on a share nine times in ten, but another choice of orbitals often changes a share by 10 to 60% of itself, and typically moves a centre by 0.1 eV, or by 0.3 for an early metal's d and 0.7 for a metal's p."}, "notes": ["Our DFT code projects the states on free atoms' orbitals, made orthogonal by Löwdin's method, and our own script averages over energy, so counts and shares are approximate.", "A shell's centre is the mean energy of the middle 80% of its filled states, over all its element's atoms, and its marks are the means around their 10% and 90% points. Its count includes its share of the bonds, so a formally empty shell has one too.", "Energies are from the Fermi level, and states are counted down to −12 eV, or −17 for Ti 3d. A shell may have gaps between its marks, so its centre is a mean and needn't be a level. Weight in a distant band can pull a mark far out, and the centre too.", "Densities of states are of both spins, and are converged to about 5%, except beside narrow peaks and in dips. Those at the Fermi level are averaged over about 0.1 eV, so beside a steep edge they take in its tail.", "The rest of the states lies in shells that aren't named, such as most elements' outer s, or in no orbital, as between the atoms. Most metals' empty p shells aren't projected on, so their neighbours' counts and shares take in part of that weight.", "These states are calculated without spin–orbit coupling, which would split Au 5d."], "structure": {"cell": {"a": 4.006, "c": 15.461}, "sites": [["Ti", "2a", 0, 0, 0], ["Pd", "2b", 0, 0, 0.5], ["Pd", "8g", 0, 0.5, 0.1179], ["Au", "4e", 0, 0, 0.2521]], "relaxed_in": "r²SCAN", "starting_structure": "a guess, made by putting other elements into another crystal's structure, and relaxing or resizing it with learned potentials"}, "values": {"filled_shells": {"Ti 3d": {"electrons_per_atom": 2.6, "centre_eV": -2.75, "lower_mark_eV": -4.9, "upper_mark_eV": -0.6}, "Pd 4d": {"electrons_per_atom": 9.3, "centre_eV": -2.95, "lower_mark_eV": -5.0, "upper_mark_eV": -1.1}, "Au 5d": {"electrons_per_atom": 9.7, "centre_eV": -4.27, "lower_mark_eV": -6.0, "upper_mark_eV": -1.9}}, "states_at_the_fermi_level_per_eV_per_atom": 0.42, "mean_states_per_eV_per_atom_in_ranges_from_the_fermi_level": {"−1.5 to 0 eV": 0.89, "−0.3 to 0 eV": 0.25, "0 to 0.3 eV": 0.47, "0 to 1.5 eV": 0.74}, "shares_at_the_fermi_level_percent": {"Ti 3d": 33, "Pd 4d": 29, "Au 5d": 8, "the rest": 30}, "states_at_the_fermi_level_per_eV_per_atom_of_its_element": {"Ti 3d": 1.1, "Pd 4d": 0.2, "Au 5d": 0.14}}, "ground_state": {"method": "r²SCAN", "program": "our DFT code", "energy_above_hull_meV_per_atom": 4, "magnetic_order": "none"}, "notes_on_the_results": {"notes": ["Within 1.5 eV of the Fermi level the density of states, per eV and atom and averaged over about 0.1 eV, is highest (1.70) at the lower end of that range. Within 1.5 eV of the Fermi level it is lowest (0.23) at −0.15 eV."]}, "run_times": {"this_property": ["Our DFT code, r²SCAN single point with density of states (8 atoms, 9×9×9 k-mesh, 17×17×17 k-mesh for the density of states): 24 s on 16 vCPUs (AMD EPYC)."]}}